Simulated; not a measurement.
{"capacitor": "A film of monoclinic (P2₁/c) ZrO₂ (001), 8 cation planes thick, at the polar bulk's lattice, between Ta-ended TaN(111) electrodes", "model": "It's a periodic stack at 0 K, which starts as one domain with abrupt, coherent interfaces, though the search may move their outermost anions. One slab of the electrode joins the film's top to the next image's bottom, which shorts the capacitor. The cell's area is 80.0 Å², each plane has 6 of the film's cations, and the electrodes are strained onto it. Below, the bulk is a crystal that is held at the film's lattice in the plane, and relaxed across it. Unless a change is named, the film starts stoichiometric, with each face ending in half of a plane of O, one for each outermost cation. Its twofold axis lies in the plane, along the polar bulk's long axis, and is listed first. Polarisation is counted from the cubic fluorite's, with every O kept between its two planes of cations.", "method": "Plane-wave PAW DFT in VASP 6.6.1 at 520 eV, with 2 irreducible k-points, Gaussian smearing of 0.15 eV and no spin. For each face the learned potential PET-MAD proposed structures, from a basin-hopping search of the registry and the outermost atoms' places, at one orientation of the electrode. Where it found several low ones, they were ranked by three DFT steps each, in a film of 6 cation planes whose middle was held as in the bulk. The whole stack's atoms and its third cell vector were then relaxed in r²SCAN+rVV10, with PET-MAD proposing the steps. Every other method is a single point on that structure. A barrier is the distance from the Fermi level to the film's band edge, extrapolated to its outermost cations along the straight line of the electrostatic potential at its middle's atoms, whose slope is the field. In a polar (001) fluorite that line is fitted with a tail from each face, which falls to 31% a plane, so its field is the one that the middle would have without the faces' distortions. r²SCAN+rVV10's edges are those of a crystal that repeats the film's middle, on a Γ-centred mesh and without spin–orbit coupling. Each other method's edges are those, moved by its difference from r²SCAN+rVV10 in the bulk. r²SCAN+rVV10, PBEsol, LDA and RPBE, whose gaps are too small, are each self-consistent in the whole stack, as is TASK, whose gap is wider. The values with HSE06's edges keep r²SCAN+rVV10's potential and Fermi level in the stack. The polarisation is the Berry phase of the crystal that repeats the middle, and the displacement field adds the electrons' response to the film's field, by PBEsol's optical permittivity. A layer's offset is null where it lacks a fifth or more of the bulk's anions. A contact is a pair within 1.2 times the sum of its covalent radii, and isn't a bond where anions lie between two metals.", "known_errors": "These ideal interfaces miss our marks against measured ones, which are rough, oxidised and full of defects. Our 52 barriers with HSE06's edges are a mean of 0.6 eV (28%) off, counting three that we couldn't calculate as wholly wrong, and their changes between electrodes 0.47 eV (94%), with 71% of signs right. In GaN the Fermi level always came out too near the valence band, by up to 1.2 eV. In our own tests, HSE06 in the whole stack differed from its edges alone by a mean of 0.15 eV, and by up to 0.7 (25%). An electrode twice as thick moved two stacks' barriers by up to 0.07 eV (3%), and Quantum ESPRESSO matched VASP's PBEsol barriers to a mean of 0.01 eV (under 1%). These energies have no measured values to be checked against. Faces of nearly the same energy can have very different barriers, and the search can miss a lower one. Between HfO₂, Hf₀.₅Zr₀.₅O₂ and ZrO₂ on one electrode, beyond the usual shift between those films, 30% of the barriers differed by over 0.25 eV (14% of their mean), and the worst by 2.5 eV, which can reverse the change on switching. So such a difference may come from the face that was found, and not from the film or electrode.", "numerical_checks": "The relaxation took 7 DFT points, and left a largest force of 0.025 eV/Å. A single point with spin ended with no moment over 0.05 µB. A finer k-mesh moves PBEsol's barriers by up to 0.018 eV (0.5% of its gap), and the voltage across the film from -0.000 to 0.000 V.", "doubts": ["Some of these results are doubtful; see the notes after them."], "the_film's_bulk": {"lattice": "held at the film's in the plane", "atoms_in_its_cell": 12, "that_cell's_r²SCAN+rVV10_edges_A": [5.269, 5.059, 5.269], "angles_deg": [98.5, 90.0, 90.0], "gaps_eV": {"r²SCAN+rVV10": 4.23, "PBEsol": 3.68, "LDA": 3.64, "RPBE": 3.8, "TASK": 5.0, "HSE06": 5.33}, "the_polar_phase's_r²SCAN+rVV10_polarisation_across_the_film_uC_per_cm2": 54.3, "its_PBEsol_optical_permittivity": 5.43}, "the_electrodes": {"crystal": "rock-salt TaN", "face": "Ta-ended TaN(111)", "r²SCAN+rVV10_bulk_a_b_c_A": [4.387, 4.387, 4.387], "principal_strains_to_fit_the_film_percent": [-1.9, -2.2], "atomic_planes": 7, "atoms_in_its_first_plane": {"Ta": 10}}, "against_the_polar_film": {"about": "Both capacitors have the same atoms and the polar bulk's lattice in the plane, and each has its own lowest interfaces.", "this_film": "It stays monoclinic.", "the_polar_film": "It stays polar, with 114% of the bulk's polarisation across its middle.", "energy_over_the_polar_capacitor_meV_per_formula_unit": {"r²SCAN+rVV10": -22.0, "PBEsol": -35.0, "LDA": -34.0, "RPBE": -40.0, "the_methods_agree_in_sign": "yes", "PBEsol_on_a_finer_k-mesh": -35.0}, "the_same_for_the_bulk_crystals_in_that_plane_meV_per_formula_unit": {"r²SCAN+rVV10": -30.0, "PBEsol": -46.0, "LDA": -37.0, "RPBE": -71.0}, "what_the_two_interfaces_and_the_field_add_to_that_difference_J_per_m2": {"r²SCAN+rVV10": 0.08, "PBEsol": 0.1, "LDA": 0.04, "RPBE": 0.3}}, "the_film": {"outcome": "It stays monoclinic.", "between_the_outermost_cation_planes_A": 18.22, "barriers_at_the_bottom_and_top_eV": {"HSE06's edges on r²SCAN+rVV10's line-up": {"for_electrons": [0.74, 0.74], "for_holes": [4.55, 4.55]}, "r²SCAN+rVV10": {"for_electrons": [0.35, 0.35], "for_holes": [3.85, 3.85]}, "PBEsol": {"for_electrons": [0.21, 0.21], "for_holes": [3.44, 3.44]}, "LDA": {"for_electrons": [0.19, 0.19], "for_holes": [3.43, 3.43]}, "RPBE": {"for_electrons": [0.27, 0.27], "for_holes": [3.5, 3.5]}, "TASK": {"for_electrons": [0.6, 0.6], "for_holes": [4.37, 4.37]}, "PBEsol_on_a_finer_k-mesh": {"for_electrons": [0.23, 0.23], "for_holes": [3.42, 3.42]}}, "upward_field_in_the_film_MV_per_cm": {"r²SCAN+rVV10": 0.0, "PBEsol": 0.0, "LDA": 0.0, "RPBE": 0.0, "TASK": 0.0}, "r²SCAN+rVV10_in_the_middle": {"upward_polarisation_of_its_structure_at_no_field_uC_per_cm2": 0.0, "upward_displacement_field_uC_per_cm2": 0.0, "strain_across_the_film_percent": 0.2}, "r²SCAN+rVV10_cation_planes_from_the_bottom": {"height_A": [0.0, 2.58, 5.19, 7.8, 10.42, 13.03, 15.64, 18.22], "cations'_offset_above_their_layer's_anions_A": [null, 0.02, 0.0, 0.0, 0.0, 0.0, -0.02, null], "that_offset_in_the_bulk_A": [0.0, 0.0, 0.0, 0.0, 0.0, 0.0, 0.0, 0.0], "states_at_the_Fermi_level_per_eV_and_cation": [0.15, 0.01, 0.00098, 0.00011, 0.00011, 0.00098, 0.01, 0.15], "cations'_mean_Bader_charge_e": [2.19, 2.66, 2.67, 2.67, 2.67, 2.67, 2.66, 2.19]}, "r²SCAN+rVV10_interfaces": {"bottom": {"outermost_cations_to_the_electrode's_first_plane_A": 2.61, "that_plane's_buckling_A": 0.42, "outermost_non-metals'_heights_beyond_those_cations_A": {"O": [0.35, 0.41, 1.12, 1.19, 1.37, 1.41]}, "contacts_from_the_film_to_the_electrode": [{"pair": "O–Ta", "per_nm2": 18.8, "shortest_and_mean_A": [2.06, 2.21]}, {"pair": "Zr–Ta", "per_nm2": 28.8, "shortest_and_mean_A": [2.81, 3.35]}], "the_film_is_reconstructed_here": "Its atoms under the outermost cations lie up to 0.7 Å from the bulk's sites.", "Bader_charge_of_the_electrode's_nearer_half_e_per_nm2": 3.79, "outermost_non-metals'_mean_Bader_charges_e": {"O": -1.34}, "search": "PET-MAD relaxed 192 structures, and DFT tried 4. In J/m² over the chosen one they had 0.12, 0.00, 0.07, 0.11 in r²SCAN+rVV10, roughly, and -0.00, 0.00, 0.03, 0.14 on PET-MAD."}, "top": {"outermost_cations_to_the_electrode's_first_plane_A": 2.61, "that_plane's_buckling_A": 0.42, "outermost_non-metals'_heights_beyond_those_cations_A": {"O": [0.35, 0.41, 1.12, 1.2, 1.37, 1.41]}, "contacts_from_the_film_to_the_electrode": [{"pair": "O–Ta", "per_nm2": 18.8, "shortest_and_mean_A": [2.06, 2.21]}, {"pair": "Zr–Ta", "per_nm2": 28.8, "shortest_and_mean_A": [2.81, 3.35]}], "the_film_is_reconstructed_here": "Its atoms under the outermost cations lie up to 0.7 Å from the bulk's sites.", "Bader_charge_of_the_electrode's_nearer_half_e_per_nm2": 3.79, "outermost_non-metals'_mean_Bader_charges_e": {"O": -1.34}, "search": "PET-MAD relaxed 192 structures, and DFT tried 4. In J/m² over the chosen one they had 0.12, 0.00, 0.07, 0.44 in r²SCAN+rVV10, roughly, and -0.00, 0.00, 0.03, 0.09 on PET-MAD."}}, "r²SCAN+rVV10_structure": {"formula": "O96Zr48Ta40N30", "cell_A": [[5.269, 0.0, 0.0], [0.0, 15.177, 0.0], [-1.574, -3.929, 31.338]], "only_these_atoms_are_printed": "those from 0.7 Å inside the outermost cations' planes to 3.7 Å outside", "atoms_x_y_z_A": "Ta 1.95 2.11 -2.81; Ta 4.47 9.65 -2.78; Ta 4.58 0.59 -2.74; Ta 4.47 6.76 -2.63; Ta 1.79 8.25 -2.63; Ta 1.93 11.19 -2.62; Ta 1.91 5.23 -2.55; Ta 4.58 12.73 -2.46; Ta 4.57 3.51 -2.46; Ta 2.04 14.28 -2.39; O 3.68 11.01 -1.41; O 3.59 8.29 -1.37; O 1.04 6.77 -1.19; O 3.48 5.74 -1.12; O 4.43 3.40 -0.41; O 4.80 12.94 -0.35; O 1.97 14.24 -0.25; Zr 0.26 10.48 -0.20; Zr 0.00 14.97 -0.14; Zr 2.72 2.32 -0.03; Zr 0.15 5.11 -0.01; Zr 2.80 12.38 0.07; Zr 2.68 7.31 0.31; O 1.52 9.02 0.54; O 1.75 4.02 0.59; O 3.43 0.82 17.63; O 3.66 11.00 17.68; Zr 2.50 12.72 17.92; Zr 2.39 7.64 18.15; Zr 5.04 14.91 18.23; Zr 2.46 2.53 18.25; Zr 5.18 5.06 18.36; Zr 4.92 9.55 18.43; O 3.21 5.79 18.47; O 0.38 7.08 18.57; O 0.75 1.44 18.63; O 1.71 14.29 19.35; O 4.15 13.25 19.42; O 1.59 11.73 19.59; O 1.50 9.01 19.63; Ta 3.14 5.75 20.61; Ta 0.60 7.29 20.68; Ta 0.62 1.33 20.68; Ta 3.27 14.79 20.78; Ta 3.25 8.83 20.84; Ta 3.39 11.77 20.85; Ta 0.71 13.26 20.85; Ta 0.61 4.25 20.96; Ta 0.71 10.37 21.00; Ta 3.23 2.73 21.04"}}, "notes_on_the_results": {"doubts": ["In this stack, in PBEsol, LDA and RPBE a band edge at a face is within 0.3 eV of the Fermi level or past it, which may pin those methods there.", "In the capacitor that it's compared with, the bottom electrode's plane 1, counted from the film, slid over the next by 1.7 Å, out of its crystal's stacking."]}, "run_times": ["r²SCAN+rVV10 relaxation of the film's bulk crystal in VASP, 2 runs (12 atoms): 608 to 924 s each on 32 vCPUs (AMD EPYC).", "r²SCAN+rVV10, PBEsol, LDA, RPBE, TASK band edges of the film's bulk crystal in VASP, 2 runs (12 atoms): 92 to 101 s each on 32 vCPUs (AMD EPYC).", "HSE06 band edges of the film's bulk crystal in VASP, 2 runs (12 atoms): 2,387 to 3,858 s each on 32 vCPUs (AMD EPYC).", "r²SCAN+rVV10 Berry phases and PBEsol optical permittivity of the film's bulk crystal in VASP (12 atoms): 736 s on 32 vCPUs (AMD EPYC).", "r²SCAN+rVV10 relaxation of an electrode's bulk crystal in VASP (8 atoms): 528 s on 16 vCPUs (AMD EPYC).", "search for an interface's structure with the learned potential PET-MAD, 4 runs (142 atoms): 528 to 830 s each on 32 vCPUs (AMD EPYC, Intel Xeon).", "first relaxation of a capacitor with the learned potential PET-MAD, 16 runs (178 to 214 atoms): 17 to 34 s each on 8 vCPUs (AMD EPYC, Intel Xeon).", "r²SCAN+rVV10 relaxation of a capacitor in VASP, with steps from PET-MAD, 16 runs (178 to 214 atoms): 2,200 to 5,511 s each on 32 vCPUs (AMD EPYC, Intel Xeon).", "r²SCAN+rVV10 single point of a capacitor in VASP, with Bader charges by critic2, 2 runs (214 atoms): 1,446 to 1,956 s each on 32 vCPUs (AMD EPYC, Intel Xeon).", "PBEsol, LDA, RPBE single points of a capacitor in VASP, 2 runs (214 atoms): 1,915 to 2,301 s each on 32 vCPUs (AMD EPYC).", "PBEsol single point of a capacitor in VASP, 2 runs (214 atoms): 1,753 to 2,015 s each on 32 vCPUs (AMD EPYC).", "r²SCAN+rVV10 single point of a capacitor with spin in VASP, 2 runs (214 atoms): 3,023 to 3,372 s each on 32 vCPUs (Intel Xeon).", "TASK single point of a capacitor in VASP, 2 runs (214 atoms): 1,736 to 2,991 s each on 32 vCPUs (AMD EPYC).", "r²SCAN+rVV10 band edges and Berry phase of a crystal that repeats the film's middle in VASP, 2 runs (12 atoms): 98 to 108 s each on 32 vCPUs (AMD EPYC, Intel Xeon)."]}